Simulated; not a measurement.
{"formula": "AgInGa4Te8", "space_group": "C2", "property": "Seebeck coefficient against doping and temperature", "of": {"carriers": "holes"}, "method": {"name": "Boltzmann equation at a constant relaxation time, on r²SCAN's bands with spin–orbit coupling and without rVV10", "program": "The DFT code and BoltzTraP2 26.3.1", "known_error": "In our tests on 18 doped crystals with gaps under 1 eV in r²SCAN, it missed 76 measured coefficients by 24 μV/K in the median, and nine in ten by under 100. Our checks add no k-points between the lines that a note describes, so a value can occasionally be off by several times what they show, above all where many bands cross near an edge, as in a supercell."}, "notes": ["The undoped values hang on the gap, and the coefficient above all on the assumption that electrons and holes have the same relaxation time. At 300 K they hold only for a perfect crystal, since a real one's defects can outnumber so few carriers.", "Each mass is that of one parabolic band with as many holes and the same conductivity or Seebeck coefficient. Those are of the holes alone, and count the undoped crystal's own among them.", "The values without an axis are for grains of all orientations side by side. In so low a symmetry the axes are the conductivity's principal ones, which are found anew at each doping and temperature.", "While one sign of carrier conducts, the coefficient depends on how the relaxation time changes with energy, and not on its length. The second set of values has scattering in proportion to the density of states, which in doped crystals missed measurements by more, nearly always falling short, and sometimes had the wrong sign.", "Doping only moves the Fermi level in the static crystal's bands, which is crude at 10²¹ per cm³. Phonon drag and polarons are left out, and whether the crystal can be so doped or so heated isn't calculated.", "The remaining notes are on the crystal's structure and ground state.", "r²SCAN+rVV10 puts Cu's and Ag's filled d levels too high, so such a compound's gap is typically 0.6 to 1.1 eV too narrow, and can close.", "With spin–orbit coupling a gap in r²SCAN+rVV10 is usually too narrow, so it needn't be nearer the real one than the gap without."], "caution": "Some of these results are doubtful; see the notes after them.", "values": {"net_doping_per_cm3": [1e+18, 1e+19, 1e+20, 1e+21], "seebeck_coefficient_microvolt_per_K": {"300 K": [400, 229, 124, 38], "600 K": [291, 372, 208, 66], "900 K": [-145, 226, 255, 89]}, "seebeck_coefficient_with_scattering_by_density_of_states_microvolt_per_K": {"300 K": [282, 106, 39, 14], "600 K": [null, 222, 92, 21], "900 K": [-260, -95, 133, 33]}, "seebeck_coefficient_by_axis_microvolt_per_K": {"best conducting": {"300 K": [381, 211, 124, 35], "600 K": [295, 367, 209, 63], "900 K": [-146, 230, 255, 85]}, "second": {"300 K": [400, 231, 128, 42], "600 K": [254, 386, 213, 73], "900 K": [-178, 261, 262, 95]}, "third": {"300 K": [432, 255, 120, 37], "600 K": [324, 366, 200, 63], "900 K": [-104, 186, 247, 85]}}, "conductivity_over_relaxation_time_1e18_per_ohm_m_s": {"300 K": [0.055, 0.49, 3.7, 28], "600 K": [0.055, 0.38, 3.4, 25], "900 K": [0.4, 0.44, 3.0, 22]}, "conductivity_over_relaxation_time_by_axis_1e18_per_ohm_m_s": {"best conducting": {"300 K": [0.07, 0.6, 4.0, 32], "600 K": [0.061, 0.43, 3.8, 28], "900 K": [0.44, 0.48, 3.3, 24]}, "second": {"300 K": [0.051, 0.45, 3.7, 28], "600 K": [0.053, 0.36, 3.4, 26], "900 K": [0.42, 0.42, 3.0, 23]}, "third": {"300 K": [0.043, 0.41, 3.5, 23], "600 K": [0.05, 0.35, 3.1, 21], "900 K": [0.35, 0.41, 2.6, 18]}}, "undoped_seebeck_coefficient_microvolt_per_K": {"300 K": -381, "600 K": -244, "900 K": -188}, "undoped_seebeck_coefficient_with_scattering_by_density_of_states_microvolt_per_K": {"300 K": -577, "600 K": -351, "900 K": -263}, "undoped_seebeck_coefficient_by_axis_microvolt_per_K": {"best conducting": {"300 K": -362, "600 K": -250, "900 K": -191}, "second": {"300 K": -394, "600 K": -260, "900 K": -214}, "third": {"300 K": -393, "600 K": -217, "900 K": -152}}, "undoped_conductivity_over_relaxation_time_1e18_per_ohm_m_s": {"300 K": 0.00026, "600 K": 0.054, "900 K": 0.43}, "undoped_conductivity_over_relaxation_time_by_axis_1e18_per_ohm_m_s": {"best conducting": {"300 K": 0.00031, "600 K": 0.06, "900 K": 0.48}, "second": {"300 K": 0.00027, "600 K": 0.056, "900 K": 0.45}, "third": {"300 K": 0.00021, "600 K": 0.046, "900 K": 0.38}}, "undoped_carriers_of_each_sign_per_cm3": {"300 K": 1300000000000000.0, "600 K": 3.3e+17, "900 K": 3.2e+18}, "fermi_level_below_the_valence_band_top_eV": {"300 K": [-0.05, 0.02, 0.11, 0.31], "600 K": [-0.18, -0.06, 0.07, 0.29], "900 K": [-0.25, -0.17, 0.01, 0.27]}, "conductivity_mass_in_electron_masses": {"300 K": [0.52, 0.58, 0.75, 1.0], "600 K": [0.73, 0.75, 0.82, 1.1], "900 K": [0.9, 0.91, 0.96, 1.3]}, "seebeck_mass_in_electron_masses": {"300 K": [0.48, 0.57, 1.0, 1.3], "600 K": [0.91, 0.93, 1.1, 1.1], "900 K": [1.1, 1.1, 1.1, 1.0]}, "highest_power_factor_over_relaxation_time_1e10_W_per_m_K2_s": {"300 K": 6.8, "600 K": 18, "900 K": 25}, "doping_at_that_power_factor_per_cm3": {"300 K": 3e+20, "600 K": 3e+20, "900 K": 4e+20}, "seebeck_coefficient_at_that_power_factor_microvolt_per_K": {"300 K": 81, "600 K": 136, "900 K": 163}, "with_a_coefficient_of_at_least_100_microvolt_per_K": {"highest_power_factor_over_relaxation_time_1e10_W_per_m_K2_s": {"300 K": 6.5}, "doping_at_that_power_factor_per_cm3": {"300 K": 2e+20}, "seebeck_coefficient_at_that_power_factor_microvolt_per_K": {"300 K": 101}}, "gap_of_these_bands_eV": 0.41}, "structure": {"cell": {"a": 8.652, "b": 11.828, "c": 8.65, "beta": 90.25}, "sites": [["Ag", "2a", 0, 0, 0], ["In", "2b", 0, 0.5052, 0.5], ["Ga", "2a", 0, 0.5145, 0], ["Ga", "2b", 0, 0.99, 0.5], ["Ga", "4c", 0.2379, 0.7528, 0.2463], ["Te", "4c", 0.0079, 0.366, 0.2352], ["Te", "4c", 0.0204, 0.8635, 0.7429], ["Te", "4c", 0.2319, 0.1395, 0.4861], ["Te", "4c", 0.2452, 0.6398, 0.9879]], "relaxed_in": "r²SCAN+rVV10", "starting_structure": "a guess, made by putting other elements into another crystal's structure, and relaxing or resizing it with learned potentials"}, "ground_state": {"method": "r²SCAN+rVV10", "program": "dft", "energy_above_hull_meV_per_atom": 0, "magnetic_order": "none"}, "notes_on_the_results": {"notes": ["The undoped crystal's own electrons and holes change the coefficient by 10 μV/K or more up to 10¹⁸ per cm³ at 600 K and up to 10¹⁹ at 900 K, and the second set's often at heavier doping and lower temperature too. Those values, of which some even have their sign reversed, hang on the gap, and on giving electrons and holes the same relaxation time. r²SCAN usually makes a gap too narrow. HSE06 gives these bands a gap of 0.75 eV.", "The bands have a gap of 0.41 eV, against a gap of 0.58 eV without spin–orbit coupling.", "Within 0.3 eV of their top, the valence bands have maxima at Γ (one valley) and at Γ (one valley, 0.12 eV lower).", "The sums count the calculated bands' states within 1.2 eV of the band edges, with BoltzTraP2's limit on the Fermi function's argument (fd._FD_XMAX) set to 60. For the second set, our script finds the mean squared velocity at each energy in bins of 0.005 meV, on up to eight randomly shifted k-meshes.", "BoltzTraP2 interpolated the bands from 1,047 k-points that symmetry leaves distinct, and misses further points near the edges by about 1 meV. The crystal's lattice planes lie up to 8.6 Å apart, so each k-point near a band edge was put on a line of 12 across the zone, at right angles to those planes. As a check, the sums were repeated with lines of half as many, and with a Fourier series that is smoother from one line to the next, each time with other random shifts. That changes the given tables of Seebeck coefficients and conductivities by 5% or less, with a coefficient's size taken as at least 86 μV/K and at most 500. Any that it changes by over 5%, or doesn't give, is null, as is an axis's coefficient wherever its conductivity is. So is any mass or power factor that rests on one, or itself changes by over 10%, or whose best doping isn't settled.", "The highest power factor is sought among the dopings of 10¹⁷ to 10²¹ per cm³ that give the coefficient the carriers' own sign, and leave the Fermi level within 0.5 eV of the gap. At 300 K its coefficient is under 100 μV/K in size, so the carriers' own conduction of heat would leave a poor thermoelectric."]}, "run_times": {"this_property": ["r²SCAN single point (14 atoms, 24 k-points): 22 s on 4 vCPUs (AMD EPYC).", "r²SCAN single point (14 atoms, 96 k-points): 16 s on 16 vCPUs (AMD EPYC).", "r²SCAN single point with band energies, 2 runs (14 atoms, 63 k-points): 18 s (bands at 13 k-points) and 47 s (bands at 113 k-points) on 16 vCPUs (AMD EPYC).", "r²SCAN+SOC single point with band energies, 4 runs (14 atoms, 48 k-points): from 38 s (bands at 37 k-points) to 5.7 min (bands at 110 k-points) on 16 vCPUs, summing to 11 min.", "r²SCAN+SOC single point with band energies, 5 runs (14 atoms, 48 k-points): from 3.1 min (bands at 158 k-points) to 7.2 min (bands at 157 k-points) on 16 vCPUs (Intel Xeon), summing to 22 min.", "BoltzTraP2, band interpolation and Boltzmann transport, 3 runs (14 atoms, 18 bands): from 29 s to 86 s (both of those: 1,047 irreducible k-points) on 4 vCPUs (AMD EPYC), summing to 3.0 min.", "BoltzTraP2, band interpolation and search for valleys (14 atoms, 18 bands, 264 irreducible k-points): 8 s on 4 vCPUs (AMD EPYC).", "Together these used 9.4 vCPU-hours."]}}